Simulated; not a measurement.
{"subject": "Diffusion of Ru's own atoms along the coincidence interface of Ru(0001) with TiN(001)", "series": ["Solutes and the host's own atoms diffusing along the coincidence interface of Ru(0001) with TiN(001), in which the moving element changes", "Diffusion of the host's own atoms along interfaces of Ru (hcp), in which the liner or cap changes"], "method": "Plane-wave PAW r²SCAN, at a cutoff of 510 eV, with no spin–orbit coupling, zero-point energy, tunnelling or entropy. The periodic cell has 184 sites and one defect, 9.8 Å from its images. Its size is fixed, as are the atoms at its second interface, 12.9 Å away through the Ru and 8.6 Å on the other side. The perfect crystal's cell has 96 sites, and meshes that are about as dense. A learned potential proposed the defect's forms and the hops between them, some of several atoms at once, from 4.5 Å into the Ru, where heights are negative, to 1.0 Å beyond the interface. An optimiser of ours then relaxed on r²SCAN's forces the forms that might be lowest, and the forms and saddles of the lowest routes, aiming at 0.03 eV/Å, on 4 k-points and with a Gaussian smearing of 0.25 eV. Those runs had no spin. For some lesser hop it found only a path that stays under the route's top, and no saddle. Hops in which atoms pass from site to site in a ring round the cell were left out. Each relaxed hop was traced from end to end, in steps that move no atom by more than about 1 Å, so a short one may have no points but its ends and its top. No frequencies were calculated. Each energy is a single point on 26 k-points, with a search for lower electronic states, extrapolated from a smearing of 0.15 eV. There the program solves a few k-points and interpolates to the rest, and the search's trials take a coarser mesh. The other methods are such single points on r²SCAN's deciding structures, on 26 k-points, scaled to their own volume of Ru: PBEsol (480 eV, lengths × 0.9954) and RPBE (480 eV, lengths × 1.0116). Lengths, charges and moments are r²SCAN's. A route is a chain of hops that carries the defect on without end, at least partly along the named direction, and its migration barrier is its highest point over that defect's lowest form. An activation energy adds the cost of forming that defect, with the host's atoms taken from or given to the perfect crystal.", "known_errors": "In random cases without a gap, a second search, twice as hard and on another potential, changed the easiest direction's value by 0.03 eV on average (2% of the mean value), and by over 0.1 eV in 4 of 32, and the other direction's by 0.02 eV on average (1% of the mean value), and by over 0.1 eV in 3 of 32. In tests, mostly of metals' grain boundaries, a new search in a cell of about twice the area changed the easiest direction's value by 0.15 eV on average (8% of the mean value), and by over 0.1 eV in 7 of 12, and the other direction's by 0.13 eV on average (6% of the mean value), and by over 0.1 eV in 3 of 11. One ordered boundary or interface at 0 K isn't a real one, which is more disordered and has many routes.", "lab_check": "This sort missed its lab check, of activation energies along wires' interfaces. Differences between liners or caps were off by 0.39 eV, or 128% of their measured size. Real liners and caps are often amorphous, and ours are crystals.", "clean_interface": {"method": "r²SCAN", "surface_cells_of_wire_and_partner": [16, 11], "angle_between_their_shortest_lattice_vectors_deg": 4.3, "wire_strain_percent": 0, "partner_principal_strains_percent": [3.1, -0.2], "wire_thickness_A": 12.9, "partner_thickness_A": 8.6, "wire_atoms_in_a_full_layer": 16, "wire_atoms_added_at_the_interface": 0, "wires_outer_layers": [{"atoms": 16, "spacing_from_the_partners_first_layer_A": 2.24}], "pairs_across_the_interface": {"Ru-N": {"shortest_A": 2.16, "within_2.6_A": {"pairs_per_nm2": 9.9, "mean_A": 2.26}}, "Ru-Ti": {"shortest_A": 2.44, "within_3.67_A": {"pairs_per_nm2": 48.4, "mean_A": 3.01}}}, "work_of_separation_J_m2": 2.11, "work_of_parting_one_layer_within_the_wire_J_m2": 4.99, "found_by": "learned potentials' searches over translations and the number of the wire's atoms, with the lowest forms relaxed in r²SCAN. The orientation and termination were chosen, and the interface was kept sharp."}, "in_the_perfect_crystal": [{"defect": "the Ru vacancy", "searched": {"PET-MAD": {"starts": 5, "forms": 1, "paths": 2}, "r²SCAN": {"forms": 1, "paths": 1}}, "forms": [{"form": "A", "emptiest_Ru_site_before_it_was_emptied": {"neighbours_A": {"Ru": [2.64, 2.64, 2.64, 2.64, 2.64, 2.64, 2.7, 2.7, 2.7, 2.7, 2.7, 2.7]}, "next_atom_beyond_those_A": 3.78, "Voronoi_volume_A3": 13.5}, "nearest_atom_to_that_site_now_A": 2.61, "over_the_lowest_form_eV": {"r²SCAN": 0.0}}], "formation_energy_eV": {"r²SCAN": 2.89, "PBEsol": 3.11, "RPBE": 2.72}, "main_hops": [{"hop": 1, "between_forms": ["A", "A"], "atoms_that_move_A": [["Ru", 2.68]], "Ru_at_the_top": {"neighbours_A": {"Ru": [2.39, 2.44, 2.44, 2.55, 2.8, 2.81, 2.81, 2.81]}, "next_atom_beyond_those_A": 3.48, "Voronoi_volume_A3": 16.7, "Bader_charge_e": 0.09}, "top_over_its_two_ends_eV": {"r²SCAN": [2.38, 2.38]}, "top_over_the_lowest_form_eV": {"r²SCAN": 2.38}}], "lowest_route_in_any_direction": {"hops_in_a_repeat": 1, "repeat_A": 2.7, "highest_hop": 1, "migration_barrier_eV": {"r²SCAN": 2.38, "PBEsol": 2.45, "RPBE": 2.19}}}, {"defect": "the Ru interstitial", "searched": {"PET-MAD": {"starts": 44, "forms": 4, "paths": 698}, "r²SCAN": {"forms": 3, "paths": 11, "further_tops_looked_at": 11}}, "forms": [{"form": "A", "Ru_atom_farthest_off_a_site": {"neighbours_A": {"Ru": [2.11, 2.21, 2.33, 2.38, 2.56, 2.64, 2.7, 2.8]}, "next_atom_beyond_those_A": 3.2, "Voronoi_volume_A3": 12.1, "from_the_nearest_Ru_site_A": 1.08, "Bader_charge_e": -0.03}, "host_atoms_well_off_their_sites": 2, "over_the_lowest_form_eV": {"r²SCAN": 0.0}}, {"form": "C", "Ru_atom_farthest_off_a_site": {"neighbours_A": {"Ru": [2.13, 2.13, 2.13]}, "next_atom_beyond_those_A": 2.67, "Voronoi_volume_A3": 11.5, "from_the_nearest_Ru_site_A": 1.56, "Bader_charge_e": 0.01}, "host_atoms_well_off_their_sites": 1, "over_the_lowest_form_eV": {"r²SCAN": 0.62}}], "formation_energy_eV": {"r²SCAN": 8.69, "PBEsol": 9.16, "RPBE": 8.12}, "main_hops": [{"hop": 1, "between_forms": ["A", "A"], "atoms_that_move_A": [["Ru", 0.69]], "Ru_at_the_top": {"neighbours_A": {"Ru": [2.11, 2.21, 2.33, 2.38, 2.56, 2.64, 2.7, 2.8]}, "next_atom_beyond_those_A": 3.2, "Voronoi_volume_A3": 12.1, "Bader_charge_e": -0.03}, "top": "Its higher end, as no barrier was found between the two.", "top_over_its_two_ends_eV": {"r²SCAN": [0.0, 0.0]}, "top_over_the_lowest_form_eV": {"r²SCAN": 0.0}}], "lowest_route_in_any_direction": {"hops_in_a_repeat": 6, "repeat_A": 12.79, "highest_hop": 1, "migration_barrier_eV": {"r²SCAN": 0.0, "PBEsol": 0.0, "RPBE": 0.0}}}], "at_the_interface": [{"defect": "the Ru vacancy", "searched": {"PET-MAD": {"starts": 64, "forms": 36, "paths": 145}, "r²SCAN": {"forms": 8, "paths": 3, "further_tops_looked_at": 2}}, "forms": [{"form": "A", "emptiest_Ru_site_before_it_was_emptied": {"height_A": -1.39, "neighbours_A": {"Ti": [2.44], "Ru": [2.49, 2.53, 2.53, 2.59, 2.63, 2.64, 2.67, 2.72, 2.72]}, "next_atom_beyond_those_A": 3.18, "Voronoi_volume_A3": 13.2}, "nearest_atom_to_that_site_now_A": 2.33, "over_the_lowest_form_eV": {"r²SCAN": 0.0}}, {"form": "B", "emptiest_Ru_site_before_it_was_emptied": {"height_A": -1.39, "neighbours_A": {"Ti": [2.45], "Ru": [2.51, 2.51, 2.52, 2.62, 2.63, 2.64, 2.67, 2.69, 2.71]}, "next_atom_beyond_those_A": 3.15, "Voronoi_volume_A3": 13.2}, "nearest_atom_to_that_site_now_A": 2.33, "over_the_lowest_form_eV": {"r²SCAN": 0.01}}, {"form": "C", "emptiest_Ru_site_before_it_was_emptied": {"height_A": -1.33, "neighbours_A": {"Ru": [2.5, 2.54, 2.55, 2.57, 2.66, 2.67, 2.7, 2.72, 2.73], "Ti": [2.51], "N": [2.88]}, "next_atom_beyond_those_A": 3.23, "Voronoi_volume_A3": 13.4}, "nearest_atom_to_that_site_now_A": 2.29, "over_the_lowest_form_eV": {"r²SCAN": 0.18}}, {"form": "D", "emptiest_Ru_site_before_it_was_emptied": {"height_A": -1.29, "neighbours_A": {"Ti": [2.52], "Ru": [2.53, 2.56, 2.56, 2.57, 2.66, 2.66, 2.68, 2.69, 2.78], "N": [2.79]}, "next_atom_beyond_those_A": 3.23, "Voronoi_volume_A3": 13.4}, "nearest_atom_to_that_site_now_A": 2.37, "over_the_lowest_form_eV": {"r²SCAN": 0.28}}, {"form": "E", "emptiest_Ru_site_before_it_was_emptied": {"height_A": -1.14, "neighbours_A": {"Ru": [2.55, 2.56, 2.62, 2.62, 2.63, 2.68, 2.78, 2.83, 2.9], "N": [2.68, 2.92], "Ti": [2.68, 2.77]}, "next_atom_beyond_those_A": 3.69, "Voronoi_volume_A3": 13.6}, "nearest_atom_to_that_site_now_A": 2.38, "over_the_lowest_form_eV": {"r²SCAN": 0.43}}, {"form": "F", "emptiest_Ru_site_before_it_was_emptied": {"height_A": -1.15, "neighbours_A": {"Ru": [2.56, 2.56, 2.62, 2.63, 2.64, 2.7, 2.76, 2.8, 2.92], "N": [2.66, 2.94], "Ti": [2.7, 2.74]}, "next_atom_beyond_those_A": 3.7, "Voronoi_volume_A3": 13.6}, "nearest_atom_to_that_site_now_A": 2.27, "over_the_lowest_form_eV": {"r²SCAN": 0.46}}, {"form": "G", "emptiest_Ru_site_before_it_was_emptied": {"height_A": -1.17, "neighbours_A": {"N": [2.49], "Ru": [2.56, 2.6, 2.63, 2.64, 2.66, 2.69, 2.7, 2.73, 2.78], "Ti": [2.57]}, "next_atom_beyond_those_A": 3.08, "Voronoi_volume_A3": 13.4}, "nearest_atom_to_that_site_now_A": 2.0, "over_the_lowest_form_eV": {"r²SCAN": 0.65}}, {"form": "H", "emptiest_Ru_site_before_it_was_emptied": {"height_A": -1.11, "neighbours_A": {"N": [2.37], "Ru": [2.54, 2.63, 2.65, 2.68, 2.68, 2.68, 2.68, 2.75, 2.89], "Ti": [2.57, 3.01]}, "next_atom_beyond_those_A": 3.19, "Voronoi_volume_A3": 13.4}, "nearest_atom_to_that_site_now_A": 1.92, "over_the_lowest_form_eV": {"r²SCAN": 0.78}}], "formation_energy_eV": {"r²SCAN": 0.5, "PBEsol": 0.53, "RPBE": 0.44}, "main_hops": [{"hop": 1, "between_forms": ["B", "A"], "atoms_that_move_A": [["Ru", 2.64]], "Ru_at_the_top": {"height_A": -0.74, "neighbours_A": {"N": [2.26, 2.3], "Ru": [2.43, 2.44, 2.62], "Ti": [2.46, 2.49]}, "next_atom_beyond_those_A": 3.15, "Voronoi_volume_A3": 15.3, "Bader_charge_e": -0.04}, "top_over_its_two_ends_eV": {"r²SCAN": [1.27, 1.28]}, "top_over_the_lowest_form_eV": {"r²SCAN": 1.28}}, {"hop": 2, "between_forms": ["B", "D"], "atoms_that_move_A": [["Ru", 2.68]], "Ru_at_the_top": {"height_A": -0.92, "neighbours_A": {"N": [2.29, 2.81], "Ru": [2.36, 2.52, 2.53], "Ti": [2.37, 2.75]}, "next_atom_beyond_those_A": 2.94, "Voronoi_volume_A3": 15.6, "Bader_charge_e": -0.15}, "top_over_its_two_ends_eV": {"r²SCAN": [1.66, 1.4]}, "top_over_the_lowest_form_eV": {"r²SCAN": 1.68}}, {"hop": 3, "between_forms": ["D", "C"], "atoms_that_move_A": [["Ru", 2.6]], "Ru_at_the_top": {"height_A": -0.78, "neighbours_A": {"N": [2.29, 2.4], "Ti": [2.42, 2.51], "Ru": [2.45, 2.45, 2.65]}, "next_atom_beyond_those_A": 3.08, "Voronoi_volume_A3": 15.6, "Bader_charge_e": -0.06}, "top_over_its_two_ends_eV": {"r²SCAN": [1.7, 1.81]}, "top_over_the_lowest_form_eV": {"r²SCAN": 1.98}}], "lowest_route_along_[2-1-10]": {"hops_in_a_repeat": 4, "repeat_A": {"[2-1-10]": 2.7, "[01-10]": 9.37}, "highest_hop": 3, "migration_barrier_eV": {"r²SCAN": 1.98, "PBEsol": 2.12, "RPBE": 1.9}}, "lowest_route_along_[01-10]": {"hops_in_a_repeat": 4, "repeat_A": {"[2-1-10]": 2.7, "[01-10]": 9.37}, "highest_hop": 3, "migration_barrier_eV": {"r²SCAN": 1.98, "PBEsol": 2.12, "RPBE": 1.9}}}, {"defect": "the Ru interstitial", "searched": {"PET-MAD": {"starts": 284, "forms": 62, "paths": 1127}, "r²SCAN": {"forms": 13, "paths": 6, "further_tops_looked_at": 12}}, "forms": [{"form": "A", "Ru_atom_farthest_off_a_site": {"height_A": -0.48, "neighbours_A": {"N": [1.91], "Ru": [2.25, 2.29, 2.38], "Ti": [2.51]}, "next_atom_beyond_those_A": 2.78, "Voronoi_volume_A3": 12.0, "from_the_nearest_Ru_site_A": 1.31, "Bader_charge_e": -0.03}, "host_atoms_well_off_their_sites": 2, "over_the_lowest_form_eV": {"r²SCAN": 0.0}}, {"form": "B", "Ru_atom_farthest_off_a_site": {"height_A": -1.37, "neighbours_A": {"Ru": [2.31, 2.33, 2.33, 2.56, 2.56, 2.58, 2.75, 2.82], "Ti": [2.67]}, "next_atom_beyond_those_A": 3.18, "Voronoi_volume_A3": 12.8, "from_the_nearest_Ru_site_A": 1.43, "Bader_charge_e": -0.2}, "host_atoms_well_off_their_sites": 2, "over_the_lowest_form_eV": {"r²SCAN": 0.13}}, {"form": "C", "Ru_atom_farthest_off_a_site": {"height_A": -1.5, "neighbours_A": {"Ru": [2.22, 2.33, 2.37, 2.43, 2.46]}, "next_atom_beyond_those_A": 2.75, "Voronoi_volume_A3": 12.8, "from_the_nearest_Ru_site_A": 1.31, "Bader_charge_e": -0.19}, "host_atoms_well_off_their_sites": 2, "over_the_lowest_form_eV": {"r²SCAN": 0.22}}, {"form": "D", "Ru_atom_farthest_off_a_site": {"height_A": -1.5, "neighbours_A": {"Ru": [2.22, 2.33, 2.37, 2.44, 2.46]}, "next_atom_beyond_those_A": 2.75, "Voronoi_volume_A3": 12.8, "from_the_nearest_Ru_site_A": 1.31, "Bader_charge_e": -0.19}, "host_atoms_well_off_their_sites": 2, "over_the_lowest_form_eV": {"r²SCAN": 0.22}}, {"form": "E", "Ru_atom_farthest_off_a_site": {"height_A": -0.48, "neighbours_A": {"N": [1.91], "Ru": [2.25, 2.29, 2.39], "Ti": [2.49]}, "next_atom_beyond_those_A": 2.75, "Voronoi_volume_A3": 12.0, "from_the_nearest_Ru_site_A": 1.34, "Bader_charge_e": -0.01}, "host_atoms_well_off_their_sites": 2, "over_the_lowest_form_eV": {"r²SCAN": 0.29}}, {"form": "F", "Ru_atom_farthest_off_a_site": {"height_A": -1.65, "neighbours_A": {"Ru": [2.22, 2.34, 2.4, 2.42, 2.42, 2.73, 2.74, 2.85, 2.92], "Ti": [2.9]}, "next_atom_beyond_those_A": 3.43, "Voronoi_volume_A3": 12.6, "from_the_nearest_Ru_site_A": 1.28, "Bader_charge_e": -0.13}, "host_atoms_well_off_their_sites": 2, "over_the_lowest_form_eV": {"r²SCAN": 0.41}}, {"form": "G", "Ru_atom_farthest_off_a_site": {"height_A": -1.54, "neighbours_A": {"Ru": [2.23, 2.34, 2.39, 2.41, 2.42]}, "next_atom_beyond_those_A": 2.82, "Voronoi_volume_A3": 12.8, "from_the_nearest_Ru_site_A": 1.13, "Bader_charge_e": -0.15}, "host_atoms_well_off_their_sites": 2, "over_the_lowest_form_eV": {"r²SCAN": 0.44}}, {"form": "H", "Ru_atom_farthest_off_a_site": {"height_A": -0.44, "neighbours_A": {"N": [1.9], "Ru": [2.23, 2.29, 2.44]}, "next_atom_beyond_those_A": 2.59, "Voronoi_volume_A3": 12.1, "from_the_nearest_Ru_site_A": 1.36, "Bader_charge_e": -0.14}, "host_atoms_well_off_their_sites": 2, "over_the_lowest_form_eV": {"r²SCAN": 0.46}}, {"form": "I", "Ru_atom_farthest_off_a_site": {"height_A": -1.53, "neighbours_A": {"Ru": [2.25, 2.33, 2.37, 2.39, 2.51]}, "next_atom_beyond_those_A": 2.78, "Voronoi_volume_A3": 13.0, "from_the_nearest_Ru_site_A": 1.15, "Bader_charge_e": -0.1}, "host_atoms_well_off_their_sites": 2, "over_the_lowest_form_eV": {"r²SCAN": 0.66}}], "formation_energy_eV": {"r²SCAN": 3.86, "PBEsol": 4.17, "RPBE": 3.47}, "main_hops": [{"hop": 1, "between_forms": ["D", "F"], "atoms_that_move_A": [["Ru", 0.87]], "Ru_at_the_top": {"height_A": -0.96, "neighbours_A": {"N": [2.39, 2.99], "Ru": [2.41, 2.51, 2.57, 2.61, 2.66, 2.71, 2.83], "Ti": [2.5, 2.82]}, "next_atom_beyond_those_A": 3.04, "Voronoi_volume_A3": 13.1, "Bader_charge_e": -0.08}, "top_over_its_two_ends_eV": {"r²SCAN": [0.28, 0.09]}, "top_over_the_lowest_form_eV": {"r²SCAN": 0.5}}, {"hop": 2, "between_forms": ["I", "H"], "atoms_that_move_A": [["Ru", 1.29], ["Ru", 1.11], ["Ru", 0.93]], "Ru_at_the_top": {"height_A": -1.39, "neighbours_A": {"Ru": [2.26, 2.3, 2.33, 2.36, 2.63, 2.75, 2.8], "Ti": [2.82], "N": [2.94]}, "next_atom_beyond_those_A": 3.34, "Voronoi_volume_A3": 13.1, "Bader_charge_e": -0.06}, "top_over_its_two_ends_eV": {"r²SCAN": [0.09, 0.29]}, "top_over_the_lowest_form_eV": {"r²SCAN": 0.75}}, {"hop": 3, "between_forms": ["H", "D"], "atoms_that_move_A": [["Ru", 1.93], ["Ru", 1.89], ["Ru", 1.21], ["Ru", 1.2]], "Ru_at_the_top": {"height_A": -0.62, "neighbours_A": {"Ru": [2.26, 2.42, 2.47, 2.75, 2.79, 2.95], "N": [2.29, 2.46], "Ti": [2.46, 2.49]}, "next_atom_beyond_those_A": 3.28, "Voronoi_volume_A3": 12.4, "Bader_charge_e": -0.04}, "top_over_its_two_ends_eV": {"r²SCAN": [0.44, 0.68]}, "top_over_the_lowest_form_eV": {"r²SCAN": 0.91}}, {"hop": 4, "between_forms": ["G", "F"], "atoms_that_move_A": [["Ru", 1.84], ["Ru", 1.84], ["Ru", 1.72], ["Ru", 1.01], ["Ru", 0.94]], "Ru_at_the_top": {"height_A": -0.76, "neighbours_A": {"N": [2.05], "Ru": [2.29, 2.38, 2.38]}, "next_atom_beyond_those_A": 2.72, "Voronoi_volume_A3": 12.9, "Bader_charge_e": 0.02}, "top": "A saddle that converged only to 0.07 eV/Å.", "top_over_its_two_ends_eV": {"r²SCAN": [0.55, 0.58]}, "top_over_the_lowest_form_eV": {"r²SCAN": 0.99}}], "lowest_route_along_[2-1-10]": {"hops_in_a_repeat": 7, "repeat_A": {"[2-1-10]": 5.41, "[01-10]": 18.74}, "highest_hop": 4, "migration_barrier_eV": {"r²SCAN": 0.99, "PBEsol": 0.97, "RPBE": 0.95}}, "lowest_route_along_[01-10]": {"hops_in_a_repeat": 7, "repeat_A": {"[2-1-10]": 5.41, "[01-10]": 18.74}, "highest_hop": 4, "migration_barrier_eV": {"r²SCAN": 0.99, "PBEsol": 0.97, "RPBE": 0.95}}}], "result": {"in the perfect crystal": {"carried_in_r²SCAN_by": "the Ru vacancy", "activation_energy_eV": {"r²SCAN": 5.27, "PBEsol": 5.57, "RPBE": 4.91}}, "along [2-1-10]": {"carried_in_r²SCAN_by": "the Ru vacancy", "activation_energy_eV": {"r²SCAN": 2.48, "PBEsol": 2.64, "RPBE": 2.34}}, "along [01-10]": {"carried_in_r²SCAN_by": "the Ru vacancy", "activation_energy_eV": {"r²SCAN": 2.48, "PBEsol": 2.64, "RPBE": 2.34}}, "easiest_direction_less_the_perfect_crystal_eV": {"r²SCAN": -2.79, "PBEsol": -2.92, "RPBE": -2.57}, "agreement": "The methods agree on the sign. In r²SCAN, PBEsol and RPBE the activation energy is lower along the interface. They span 0.35 eV, or 12% of the largest.", "log10_rates": {"about": "The common logarithm of (kT/h) exp(−E/kT), per second, with that activation energy as E. The prefactor is assumed, and entropies and correlation are left out, so it may be off by a few powers of ten.", "at_100_C": {"easiest direction": {"r²SCAN": -20.6, "PBEsol": -22.8, "RPBE": -18.7, "spread": 4.1}, "perfect crystal": {"r²SCAN": -58.3, "PBEsol": -62.3, "RPBE": -53.4, "spread": 8.9}}, "at_400_C": {"easiest direction": {"r²SCAN": -5.4, "PBEsol": -6.6, "RPBE": -4.4, "spread": 2.2}, "perfect crystal": {"r²SCAN": -26.3, "PBEsol": -28.6, "RPBE": -23.6, "spread": 5.0}}}}, "structures": {"of": "the Ru vacancy, at the interface, relaxed in r²SCAN", "cell_A": [[-2.7043, 9.368, 0.0], [-10.8172, 0.0, 0.0], [-0.429, -0.5017, 21.4518]], "interface_at_z_A": 10.73, "symbols": "Ti N Ti N Ti N Ti N Ti N Ti N Ti N Ti N Ti N Ti N Ti N Ru Ru Ru Ru Ru Ru Ru Ru Ru Ru Ru Ru Ru Ru Ru Ru Ti N Ti N Ti N Ti N Ti N Ti N Ti N Ti N Ti N Ti N Ti N Ti N Ti N Ti N Ti N Ti N Ti N Ti N Ti N Ti N Ti N Ti N Ti N Ti N Ti N Ti N Ti N Ti N Ti N Ti N Ti N Ti N Ti N Ru Ru Ru Ru Ru Ru Ru Ru Ru Ru Ru Ru Ru Ru Ru Ru Ru Ru Ru Ru Ru Ru Ru Ru Ru Ru Ru Ru Ru Ru Ru Ru Ru Ru Ru Ru Ru Ru Ru Ru Ru Ru Ru Ru Ru Ru Ru Ru Ru Ru Ru Ru Ru Ru Ru Ru Ru Ru Ru Ru Ru Ru Ru Ru Ru Ru Ru Ru Ru Ru Ru Ru Ru Ru Ru Ru Ru Ru Ru", "lowest_form_A": [[7.96, -3.87, 18.14], [10.02, -4.31, 18.15], [10.36, -2.06, 18.19], [1.72, -2.54, 18.2], [9.64, -6.42, 18.14], [11.72, -6.84, 18.18], [1.25, -4.62, 18.24], [3.47, -5.07, 18.18], [3.83, -2.99, 18.15], [5.86, -3.33, 18.13], [11.35, -8.9, 18.15], [2.63, -9.38, 18.21], [3.11, -7.28, 18.24], [5.17, -7.6, 18.15], [5.55, -5.48, 18.12], [7.59, -5.95, 18.1], [2.13, -0.48, 18.2], [4.16, -0.77, 18.13], [7.23, -8.03, 18.11], [9.32, -8.57, 18.14], [6.25, -1.27, 18.12], [8.32, -1.77, 18.13], [4.21, -9.48, 20.6], [2.86, -7.13, 20.67], [1.54, -4.8, 20.66], [0.24, -2.45, 20.57], [6.92, -9.58, 20.25], [5.55, -7.2, 20.24], [4.14, -4.85, 20.28], [2.8, -2.48, 20.44], [9.62, -9.33, 20.28], [8.22, -7.12, 20.42], [6.9, -4.86, 20.42], [5.57, -2.59, 20.28], [12.5, -9.46, 20.39], [11.12, -7.08, 20.3], [9.69, -4.71, 20.25], [8.29, -2.31, 20.24], [1.7, -2.61, 11.89], [3.77, -3.04, 11.81], [4.09, -0.79, 11.8], [6.29, -1.28, 11.73], [3.38, -5.13, 11.87], [5.47, -5.54, 11.77], [5.86, -3.42, 11.66], [8.0, -3.8, 11.79], [8.38, -1.73, 11.84], [10.42, -2.07, 11.85], [5.1, -7.63, 11.85], [7.2, -8.1, 11.79], [7.69, -6.02, 11.77], [9.73, -6.33, 11.84], [10.09, -4.22, 11.85], [1.34, -4.69, 11.88], [9.38, -8.58, 11.81], [11.42, -8.87, 11.87], [11.78, -6.76, 11.86], [3.06, -7.3, 11.86], [2.67, -9.37, 11.88], [2.05, -0.5, 11.87], [3.8, -2.99, 13.91], [5.88, -3.41, 13.82], [6.24, -1.31, 13.88], [8.33, -1.7, 13.93], [5.51, -5.5, 13.89], [7.59, -5.96, 13.88], [7.96, -3.85, 13.89], [10.06, -4.25, 13.95], [10.42, -2.1, 13.97], [1.7, -2.56, 13.96], [7.23, -8.08, 13.92], [9.32, -8.52, 13.91], [9.7, -6.38, 13.94], [11.78, -6.8, 13.96], [1.33, -4.68, 13.98], [3.42, -5.11, 13.96], [11.41, -8.91, 13.96], [2.68, -9.36, 13.96], [3.05, -7.26, 13.97], [5.14, -7.66, 13.94], [2.06, -0.46, 13.96], [4.16, -0.86, 13.9], [5.88, -3.37, 16.0], [7.96, -3.83, 16.02], [8.33, -1.73, 16.03], [10.42, -2.13, 16.08], [7.59, -5.96, 16.0], [9.68, -6.39, 16.04], [10.05, -4.26, 16.06], [1.33, -4.68, 16.11], [1.7, -2.57, 16.07], [3.79, -2.97, 16.04], [9.32, -8.55, 16.01], [11.4, -8.94, 16.06], [11.78, -6.78, 16.09], [3.05, -7.23, 16.1], [3.42, -5.12, 16.08], [5.51, -5.52, 16.02], [2.68, -9.35, 16.07], [2.06, -0.42, 16.08], [5.14, -7.64, 16.05], [7.23, -8.08, 16.03], [4.16, -0.81, 16.02], [6.24, -1.27, 16.01], [3.3, -8.18, 1.21], [1.93, -5.85, 1.21], [11.4, -3.5, 1.16], [10.06, -1.16, 1.07], [6.05, -8.19, 1.08], [4.7, -5.83, 1.13], [3.34, -3.49, 1.15], [1.97, -1.15, 1.2], [8.72, -8.19, 0.99], [7.36, -5.87, 1.04], [6.02, -3.53, 1.03], [4.68, -1.19, 1.0], [11.44, -8.19, 1.03], [10.08, -5.84, 1.05], [8.72, -3.47, 1.02], [7.37, -1.14, 0.96], [4.67, -8.95, 3.26], [3.32, -6.61, 3.27], [1.96, -4.27, 3.27], [0.59, -1.93, 3.27], [7.38, -8.97, 3.18], [6.02, -6.63, 3.21], [4.67, -4.28, 3.21], [3.32, -1.94, 3.25], [10.07, -8.97, 3.18], [8.73, -6.63, 3.19], [7.38, -4.28, 3.19], [6.03, -1.94, 3.17], [12.76, -8.98, 3.24], [11.4, -6.64, 3.22], [10.05, -4.29, 3.2], [8.71, -1.94, 3.21], [3.3, -8.18, 5.4], [1.94, -5.84, 5.39], [11.41, -3.48, 5.39], [10.06, -1.15, 5.4], [6.01, -8.18, 5.35], [4.65, -5.82, 5.38], [3.32, -3.49, 5.39], [1.94, -1.14, 5.4], [8.74, -8.18, 5.31], [7.37, -5.83, 5.32], [6.01, -3.5, 5.32], [4.67, -1.16, 5.32], [11.44, -8.19, 5.39], [10.09, -5.82, 5.38], [8.73, -3.49, 5.36], [7.38, -1.15, 5.34], [4.64, -8.92, 7.55], [3.31, -6.58, 7.56], [1.96, -4.25, 7.52], [0.6, -1.92, 7.57], [7.37, -8.96, 7.37], [5.99, -6.62, 7.42], [4.7, -4.24, 7.48], [3.29, -1.92, 7.5], [10.07, -8.95, 7.51], [8.75, -6.61, 7.41], [7.34, -4.22, 7.42], [6.03, -1.99, 7.4], [12.78, -8.97, 7.6], [11.43, -6.65, 7.55], [10.06, -4.28, 7.53], [8.69, -1.94, 7.57], [3.35, -7.99, 9.75], [2.01, -5.74, 9.6], [11.5, -3.48, 9.6], [10.09, -1.3, 9.72], [6.11, -8.17, 9.55], [4.78, -5.75, 9.69], [3.36, -3.4, 9.73], [1.98, -1.03, 9.77], [8.65, -8.12, 9.44], [7.36, -5.82, 9.35], [4.7, -1.14, 9.4], [11.41, -8.34, 9.76], [10.05, -5.92, 9.75], [8.53, -3.55, 9.71], [7.21, -1.19, 9.63]], "top_of_the_easiest_route_A": [[7.96, -3.87, 18.14], [10.02, -4.31, 18.15], [10.36, -2.06, 18.19], [1.72, -2.54, 18.2], [9.64, -6.42, 18.14], [11.72, -6.84, 18.18], [1.25, -4.62, 18.24], [3.47, -5.07, 18.18], [3.83, -2.99, 18.15], [5.86, -3.33, 18.13], [11.35, -8.9, 18.15], [2.63, -9.38, 18.21], [3.11, -7.28, 18.24], [5.17, -7.6, 18.15], [5.55, -5.48, 18.12], [7.59, -5.95, 18.1], [2.13, -0.48, 18.2], [4.16, -0.77, 18.13], [7.23, -8.03, 18.11], [9.32, -8.57, 18.14], [6.25, -1.27, 18.12], [8.32, -1.77, 18.13], [4.21, -9.48, 20.6], [2.86, -7.13, 20.67], [1.54, -4.8, 20.66], [0.24, -2.45, 20.57], [6.92, -9.58, 20.25], [5.55, -7.2, 20.24], [4.14, -4.85, 20.28], [2.8, -2.48, 20.44], [9.62, -9.33, 20.28], [8.22, -7.12, 20.42], [6.9, -4.86, 20.42], [5.57, -2.59, 20.28], [12.5, -9.46, 20.39], [11.12, -7.08, 20.3], [9.69, -4.71, 20.25], [8.29, -2.31, 20.24], [1.67, -2.6, 11.88], [3.77, -3.0, 11.81], [4.08, -0.91, 11.77], [6.25, -1.23, 11.73], [3.37, -5.12, 11.89], [5.46, -5.55, 11.82], [5.85, -3.36, 11.75], [8.01, -3.78, 11.82], [8.37, -1.72, 11.85], [10.41, -2.06, 11.87], [5.1, -7.64, 11.84], [7.22, -8.09, 11.72], [7.65, -5.92, 11.76], [9.72, -6.32, 11.83], [10.1, -4.22, 11.87], [1.33, -4.67, 11.9], [9.41, -8.4, 11.84], [11.42, -8.83, 11.86], [11.8, -6.74, 11.87], [3.06, -7.29, 11.86], [2.66, -9.36, 11.87], [2.05, -0.51, 11.84], [3.8, -2.98, 13.94], [5.88, -3.39, 13.89], [6.24, -1.25, 13.88], [8.33, -1.68, 13.93], [5.51, -5.51, 13.91], [7.59, -5.95, 13.89], [7.96, -3.83, 13.93], [10.06, -4.23, 13.96], [10.42, -2.08, 13.98], [1.69, -2.55, 13.96], [7.22, -8.08, 13.87], [9.32, -8.49, 13.91], [9.69, -6.36, 13.95], [11.78, -6.79, 13.97], [1.33, -4.67, 13.99], [3.42, -5.11, 13.97], [11.42, -8.9, 13.95], [2.68, -9.36, 13.96], [3.06, -7.26, 13.97], [5.14, -7.66, 13.93], [2.06, -0.45, 13.94], [4.15, -0.84, 13.89], [5.87, -3.36, 16.01], [7.96, -3.82, 16.04], [8.33, -1.72, 16.04], [10.42, -2.12, 16.09], [7.59, -5.95, 16.0], [9.68, -6.38, 16.05], [10.05, -4.25, 16.06], [1.33, -4.68, 16.11], [1.7, -2.55, 16.07], [3.78, -2.96, 16.05], [9.31, -8.53, 16.0], [11.4, -8.93, 16.06], [11.78, -6.78, 16.09], [3.05, -7.22, 16.1], [3.41, -5.12, 16.09], [5.51, -5.51, 16.03], [2.68, -9.34, 16.08], [2.06, -0.41, 16.07], [5.14, -7.65, 16.04], [7.23, -8.07, 16.01], [4.15, -0.81, 16.02], [6.24, -1.26, 16.02], [3.3, -8.19, 1.21], [1.93, -5.86, 1.2], [11.4, -3.51, 1.15], [10.06, -1.17, 1.06], [6.06, -8.2, 1.07], [4.69, -5.84, 1.13], [3.35, -3.5, 1.15], [1.97, -1.15, 1.19], [8.73, -8.2, 1.0], [7.36, -5.87, 1.04], [6.02, -3.54, 1.02], [4.68, -1.2, 1.01], [11.44, -8.2, 1.03], [10.08, -5.84, 1.03], [8.72, -3.48, 1.02], [7.37, -1.14, 0.95], [4.67, -8.97, 3.27], [3.32, -6.63, 3.26], [1.96, -4.28, 3.26], [0.59, -1.95, 3.26], [7.39, -8.99, 3.17], [6.02, -6.64, 3.2], [4.67, -4.29, 3.22], [3.33, -1.94, 3.22], [10.08, -8.98, 3.19], [8.73, -6.65, 3.18], [7.38, -4.29, 3.18], [6.03, -1.94, 3.19], [12.75, -8.99, 3.23], [11.4, -6.66, 3.23], [10.05, -4.3, 3.19], [8.71, -1.95, 3.18], [3.29, -8.2, 5.39], [1.94, -5.86, 5.38], [11.42, -3.52, 5.37], [10.07, -1.16, 5.38], [6.02, -8.2, 5.33], [4.65, -5.85, 5.36], [3.31, -3.49, 5.38], [1.96, -1.18, 5.4], [8.73, -8.21, 5.33], [7.38, -5.87, 5.3], [6.02, -3.51, 5.31], [4.66, -1.17, 5.34], [11.43, -8.21, 5.41], [10.09, -5.86, 5.37], [8.75, -3.5, 5.34], [7.38, -1.17, 5.34], [4.63, -8.97, 7.53], [3.32, -6.6, 7.52], [1.97, -4.28, 7.5], [0.61, -1.97, 7.56], [7.4, -9.0, 7.42], [6.0, -6.65, 7.39], [4.63, -4.29, 7.44], [3.35, -1.92, 7.51], [10.03, -8.97, 7.53], [8.79, -6.68, 7.44], [7.41, -4.3, 7.34], [5.98, -1.93, 7.42], [12.78, -9.0, 7.59], [11.43, -6.67, 7.57], [10.07, -4.32, 7.51], [8.75, -1.97, 7.52], [3.32, -8.06, 9.71], [2.08, -5.75, 9.59], [11.48, -3.58, 9.57], [10.12, -1.33, 9.72], [6.0, -8.12, 9.46], [4.78, -5.81, 9.76], [3.39, -3.43, 9.72], [1.97, -1.08, 9.72], [7.37, -5.85, 9.33], [6.08, -3.58, 9.34], [5.43, 0.16, 9.95], [11.44, -8.34, 9.75], [10.05, -5.97, 9.72], [8.64, -3.6, 9.73], [7.35, -1.31, 9.53]]}, "run_times": ["search for forms and paths on the learned potential PET-MAD, 3 runs (97 to 185 atoms): 35 to 11,304 s each on 16 vCPUs (AMD EPYC).", "r²SCAN relaxations of forms, paths and saddles in the DFT code, 32 runs (183 to 185 atoms): 73 to 6,746 s each on 16 vCPUs (AMD EPYC, AMD EPYC 9755, Intel Xeon, Intel Xeon Platinum 8488C).", "search for forms and paths on the learned potential PET-MAD, 29 runs (95 to 185 atoms): 2 to 3,509 s each on 8 vCPUs (AMD EPYC, Intel Xeon).", "r²SCAN single point, with a search for lower electronic states, in the DFT code, 24 runs (183 to 185 atoms): 1,276 to 11,892 s each on 16 vCPUs (AMD EPYC, AMD EPYC 9755, Intel Xeon).", "PBEsol stresses of the perfect crystal, for its lattice, in the DFT code (2 atoms): 13 s on 16 vCPUs (AMD EPYC).", "PBEsol single point, with a search for lower electronic states, in the DFT code, 5 runs (183 to 185 atoms): 689 to 2,211 s each on 16 vCPUs (AMD EPYC, Intel Xeon).", "RPBE stresses of the perfect crystal, for its lattice, in the DFT code (2 atoms): 13 s on 16 vCPUs (AMD EPYC).", "RPBE single point, with a search for lower electronic states, in the DFT code, 5 runs (183 to 185 atoms): 658 to 1,300 s each on 16 vCPUs (AMD EPYC, Intel Xeon).", "r²SCAN single point, with a search for lower electronic states, in the DFT code (184 atoms): 46 s on one H200.", "PBEsol single point, with a search for lower electronic states, in the DFT code (184 atoms): 31 s on one H200.", "RPBE single point, with a search for lower electronic states, in the DFT code (184 atoms): 31 s on one H200.", "r²SCAN relaxations of forms, paths and saddles in the DFT code, 23 runs (95 to 97 atoms): 201 to 7,028 s each on 8 vCPUs (AMD EPYC, AMD EPYC 9755, Intel Xeon).", "r²SCAN single point, with a search for lower electronic states, in the DFT code, 6 runs (95 to 97 atoms): 584 to 908 s each on 8 vCPUs (AMD EPYC, Intel Xeon).", "PBEsol single point, with a search for lower electronic states, in the DFT code, 4 runs (95 to 97 atoms): 355 to 744 s each on 8 vCPUs (AMD EPYC, Intel Xeon).", "RPBE single point, with a search for lower electronic states, in the DFT code, 4 runs (95 to 97 atoms): 338 to 763 s each on 8 vCPUs (AMD EPYC, Intel Xeon)."]}